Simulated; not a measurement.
{"reaction": "Rh(Me-amd)(CO)2 + HBr → RhBr(CO)2 + HMe-amd", "what": "Protolysis in the gas: the Br of HBr takes the place of Me-amd on Rh, and that leaves with its H.", "abbreviations": {"HMe-amd": "N,N'-dimethylacetamidine, C4H10N2", "Me-amd": "N,N'-dimethylacetamidinate, C4H9N2"}, "about": "One reaction of two uncharged molecules in the gas. The first is a precursor for atomic layer or chemical vapour deposition, a fragment of one or the product of its earlier exchanges, and the other a co-reactant, etchant, by-product or radical that it may meet. Such reactions run where doses overlap, and are only analogues of those on a surface. The reaction was listed by rule, so the same pair may react faster in another way, and its molecules may never have been made. Each is taken as a monomer, though some, such as BH3 and many of Al's, dimerise. Formulas show which atoms are joined, and no multiple bonds.", "method": {"program": "PySCF 2.15.1, in Gaussian basis sets with density fitting. Elements beyond Kr have scalar-relativistic core potentials, and lighter ones no relativity.", "search": "The learned potential OrbMol-v2 searched each molecule's shapes, conformers and spins. It sought the path from random guesses with the bonds half made, and by drawing the free molecules together, and followed each saddle down on both sides. Isomers of one complex are taken to interconvert freely.", "structures": "The lowest few forms of each molecule and the lowest path's saddles were relaxed in ωB97X-D3(BJ), in def2-TZVP with def2-SVP on C and H. So were that path's intermediates, and the reactants' complex and the deepest one where the potential binds them by over 34 kJ/mol, in one whole spin. That functional also gave the harmonic vibrations (by finite differences), the dipoles, the Mayer bond orders and the Hirshfeld charges, whose free atoms are spherical, spin-restricted Hartree–Fock ones.", "energies": "Single points on those structures in def2-TZVPD, with no counterpoise correction. ωB97M-V is the main method, and each molecule has the spin that is lowest in it. Open shells are unrestricted, and so is a singlet saddle, pair's complex or molecule with a partly filled d shell, where ωB97X-D3(BJ) finds that lower. Those states were tested for stability only in that functional, from which the others start. The d⁰ molecules of Cr, Ru and Os were tested too, unless a doubt says otherwise, but are taken as open shells only where all four functionals prefer that by 8 kJ/mol or more, since exact exchange favours it. Other singlet molecules are restricted and untested. r²SCAN has no exact exchange, and usually puts barriers too low. Spin–orbit coupling is left out, but for the levels of free O, OH and halogen atoms, which are from separate first-order PBE0 runs in our DFT code.", "thermal_terms": "Ideal gases at 1 bar, of rigid rotors with unscaled harmonic vibrations, each in one conformer. The entropy of modes under about 100 cm⁻¹ is damped by Grimme's formula. All the methods share these terms.", "rates": "Transition-state theory from the free reactants over each saddle, with Eckart's tunnelling. That is in series with their meeting, as hard spheres 5 Å across, and with the products' parting, by detailed balance with such a meeting (or for a single product, with its falling apart at kT/h). They're forward rates, in the limit of high pressure, with any complex in a steady state. An error of 10 kJ/mol changes one eightfold at 300 °C. The shared entropies' error can be tenfold too, and isn't in the spread."}, "known_errors": ["Against measurements on small molecules, ωB97M-V missed three of our five marks. Its reaction enthalpies are off by 7 kJ/mol on average (8%) in 27 cases with no transition metal, which passed, and by 20 (24%) in 14 with one, which missed. Its 16 rates of abstraction are off threefold on average, which passed. Its 12 other rates are off twentyfold, and their changes between like cases by 106%, which missed. The worst are its only two of transition metals: Ti(NMe2)4 with NH3 is ten million times too slow, for no known reason, and Fe(CO)4 with H2, which changes spin, 20,000 times too fast. Its 20 activation energies are off by 7 kJ/mol (42%), which missed. In that order CCSD(T), which lacks that Ti case, is off by 6%, 16%, elevenfold, eightfold and 21%. Four more cases have no calculated rate. Nearly all the rates are of silanes and germanes, and none is of Mo, W, Ru, Rh or Ir, nor of an exchange between centres, a silylation, an addition to an oxo or a transfer of O.", "In 47 random cases with a rate, most of them small, a separate search from other random starts gave one over ten times higher in 1 (2%), by 300,000 times, and over ten times lower in 2.", "DFT refines only the potential's lowest saddle for a stage, unless that fails. "], "molecules": {"Rh(Me-amd)(CO)2": {"spin": "singlet", "reacting_bonds": ["Rh–N 2.07 Å, order 0.47; summed over that group's 2 donor atoms, 0.93"], "charges_e": ["Rh +0.22"], "dipole_D": 3.68, "symmetry_number": 1}, "HBr": {"spin": "singlet", "reacting_bonds": ["H–Br 1.42 Å, order 0.99"], "dipole_D": 0.95, "symmetry_number": 1}, "RhBr(CO)2": {"spin": "singlet", "reacting_bonds": ["Rh–Br 2.37 Å, order 0.84"], "charges_e": ["Rh +0.24"], "dipole_D": 3.34, "symmetry_number": 1}, "HMe-amd": {"spin": "singlet", "reacting_bonds": ["H–N 1.00 Å, order 0.97"], "dipole_D": 2.53, "symmetry_number": 1}}, "reaction_enthalpy_at_298_K_kJ_mol": {"ωB97M-V": 26.0, "PW6B95-D3(BJ)": 23.0, "PBE0-D3(BJ)": 25.1, "r²SCAN-D4": 35.1, "range": "12.1 kJ/mol, 44% of their mean size", "signs": "agree"}, "of_which_zero_point_kJ_mol": 12.6, "reaction_entropy_at_298_K_J_mol_K": 48.4, "ωB97M-V_reaction_free_energy_at_1_bar_kJ_mol": {"100 °C": 7.3, "200 °C": 1.6, "300 °C": -4.1, "400 °C": -9.8}, "paths": [{"whole_spin": "singlet", "tries": 64, "path": "The lowest found. A lower one may exist.", "stages": [{"no_barrier": "On the potential the free reactants can fall together into the products' complex with no barrier. ωB97X-D3(BJ) single points at 21 places on that approach, from +3 to -187 kJ/mol over those molecules in their lowest spins, show none over 4 kJ/mol, though one between two of them wouldn't show, and that functional and basis tend to bind more than ωB97M-V does."}], "lowest_complexes_found": [{"what": "the products' complex", "enthalpy_over_the_free_reactants_at_298_K_kJ_mol": {"ωB97M-V": -154.7, "PW6B95-D3(BJ)": -151.6, "PBE0-D3(BJ)": -155.9, "r²SCAN-D4": -149.3, "range": "6.6 kJ/mol, 4% of their mean size", "signs": "agree"}, "entropy_at_298_K_J_mol_K": -136.6, "parting": ["Rh–N 2.09 Å, order 0.37", "H–Br 2.96 Å, order 0.00"], "forming": ["Rh–Br 2.46 Å, order 0.76", "H–N 1.01 Å, order 0.94"], "charge_on_the_first_reactants_atoms_e": 0.26}, {"what": "the reactants' complex", "enthalpy_over_the_free_reactants_at_298_K_kJ_mol": {"ωB97M-V": -29.9, "PW6B95-D3(BJ)": -32.0, "PBE0-D3(BJ)": -39.5, "r²SCAN-D4": -45.0, "range": "15.1 kJ/mol, 41% of their mean size", "signs": "agree"}, "entropy_at_298_K_J_mol_K": -140.7, "parting": ["Rh–N 2.06 Å, order 0.52; summed over that group's 2 donor atoms, 1.03", "H–Br 1.48 Å, order 0.81"], "forming": ["Rh–Br 3.49 Å, order 0.13", "H–N 2.86 Å, order 0.00"], "other_bonds_between_the_two": ["Rh–H 2.03 Å, order 0.13"], "charge_on_the_first_reactants_atoms_e": 0.12}]}], "rates": {"no_saddle": "The methods enter only by the reaction's free energy, so their agreement says nothing of the rate's error.", "°C": [100, 200, 300, 400], "log10_rate_constant_cm3_per_molecule_and_s": {"ωB97M-V": [-10.6, -9.9, -9.6, -9.5], "PW6B95-D3(BJ)": [-10.2, -9.7, -9.5, -9.5], "PBE0-D3(BJ)": [-10.5, -9.8, -9.6, -9.5], "r²SCAN-D4": [-11.9, -10.7, -10.0, -9.7], "range": [1.7, 1.0, 0.5, 0.2]}, "ωB97M-V_log10_chance_per_collision": [-1.1, -0.4, -0.2, -0.1], "ωB97M-V_limited_at_300_°C_by": "the reactants' meeting, so this is only a ceiling, and the need to line up can make the real rate far lower"}, "doubts": ["Some of these results are doubtful; see the notes after them."], "notes_on_the_results": {"doubts": ["At 100 °C and 1 bar a complex's free energy in ωB97M-V is 103 kJ/mol under both the free reactants' and the products'. So once collisions have cooled it the pair can be held there, and the products may come far more slowly than this rate, which counts only free reactants."]}, "run_times": ["search over shapes, conformers and spins, with the learned potential OrbMol-v2, 4 runs (2 to 20 atoms): 14 to 113 s each on 4 vCPUs (AMD EPYC).", "ωB97X-D3(BJ) relaxations and vibrations, and single points in four functionals, in PySCF, 2 runs (6 to 20 atoms): 1,319 to 1,587 s each on 16 vCPUs (AMD EPYC).", "ωB97X-D3(BJ) relaxations and vibrations, and single points in four functionals, in PySCF (2 atoms): 10 s on 4 vCPUs (AMD EPYC).", "ωB97X-D3(BJ) relaxations and vibrations, and single points in four functionals, in PySCF (16 atoms): 518 s on 8 vCPUs (Intel Xeon).", "search for a reaction's path, with the learned potential OrbMol-v2 (22 atoms): 803 s on 16 vCPUs (AMD EPYC).", "ωB97X-D3(BJ) single points along a path, in PySCF (22 atoms): 1,205 s on 16 vCPUs (AMD EPYC).", "ωB97X-D3(BJ) relaxation of a complex, its vibrations, and single points in four functionals, in PySCF, 2 runs (22 atoms): 2,727 to 4,207 s each on 16 vCPUs (AMD EPYC)."]}